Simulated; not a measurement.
{"property": "energy of a planar fault in a random alloy", "host": "Cu", "host_structure": "fcc", "alloy": "Cu(1−x)Zn(x) at x = 0.083", "fault": "midpoint of the slip by 1/6[1 1 -2] on (1 1 1)", "series": ["The midpoint of the slip by 1/6[1 1 -2] on (1 1 1) in fcc Cu(1−x)Zn(x)", "The midpoint of the slip by 1/6[1 1 -2] on (1 1 1) in fcc Cu with a guest on a twelfth of the sites of Cu"], "definition": "The energy is the excess over the same cell before it slips, for each unit of area. The midpoint lies at or near the top of the slip's barrier. It's the mean over six planes, each slipped in turn, with no atoms changing places, and so with no segregation. The alloy is taken as random, in the host's structure, and needn't be stable so.", "method": "r²SCAN, with plane waves and PAW, in a leaning periodic cell of 72 atoms with no vacuum, and one fault in its 12 Å. The cell is a special quasirandom one of our own making, with as many guests in each plane, annealed so that their pairs, and the changes in those on slipping, are near a random alloy's. Its volume and atoms were relaxed. After each slip the atoms and the cell's height relaxed again, with each atomic plane's centre held sideways. The plane waves faded out smoothly about a cutoff of 450 eV, with Gaussian smearing of 0.2 eV, and energies are taken to zero width. It was relaxed on 3×3×2 k-points, and its energy is on 6×6×4. The DFT code's search for lower electronic states ran on each final structure, on the coarser mesh, and included magnetic ones. PBEsol and RPBE repeated every slip as single points on r²SCAN's structures, at 360 and 360 eV. The structures were scaled by 0.997 for PBEsol and 1.027 for RPBE, which brings the pure host to that functional's own volume. There is no spin–orbit coupling, and no vibration or temperature. r²SCAN took 3 such cells, from different seeds, and the energy is their mean. The other methods took the first alone, and add r²SCAN's change from that to the mean. The details below are the first's.", "known_errors": "The energy of slip hasn't been checked against measurements. Denser k-meshes moved three metallic alloys' energies by about 2 mJ/m² or less, which is up to a third of a small one. Six pure metals in this short cell were within 3 mJ/m² of their own records, which is 16% for Ag. Dilute cells from different seeds can be alike, and then understate the error. ", "fault_energy_mJ_per_m2": {"r2SCAN": 172, "PBEsol": 175, "RPBE": 142}, "agreement": "The methods agree on the sign. They span 33, or 20% of their mean size.", "by_cell_r2SCAN_mJ_per_m2": [172, 172, 172], "by_slip_mJ_per_m2": {"r2SCAN": [173, 172, 162, 177, 177, 173], "PBEsol": [176, 175, 165, 180, 180, 176], "RPBE": [143, 142, 133, 146, 146, 143]}, "standard_deviation_of_single_slips_r2SCAN_mJ_per_m2": 5.5, "at_the_fault_r2SCAN": {"on_the_coarser_mesh_mJ_per_m2": 161, "expansion_along_the_normal_ang": 0.05, "bonds_across_a_plane": {"Cu–Cu": {"count": 20.2, "mean_ang": 2.477}, "Cu–Zn": {"count": 3.7, "mean_ang": 2.488}, "Zn–Zn": {"count": 0.2, "mean_ang": 2.559}}}, "before_the_slip_r2SCAN": {"a_ang": 3.592, "a_over_the_host's": 1.0046, "bonds_in_the_cell": {"Cu–Cu": {"count": 362.0, "mean_ang": 2.538}, "Cu–Zn": {"count": 68.0, "mean_ang": 2.551}, "Zn–Zn": {"count": 2.0, "mean_ang": 2.618}}, "mean_bader_charges_e": {"Cu": -0.02, "Zn": 0.23}, "cell_ang": [[7.62, -4.4, 0.0], [0.0, 8.799, 0.0], [0.0, 0.0, 12.444]], "atoms_ang": ["Cu 1.265 0.734 1.050", "Cu 2.537 2.932 1.040", "Cu 3.801 0.743 1.048", "Cu 5.074 2.946 1.035", "Zn 6.349 0.738 1.036", "Cu 0.008 7.338 1.040", "Cu 1.277 5.127 1.036", "Cu 2.536 -1.476 1.046", "Cu 3.796 5.124 1.017", "Cu 5.067 -1.467 1.025", "Cu 6.354 -3.671 1.026", "Cu 0.001 2.923 1.040", "Cu 2.538 1.466 3.110", "Cu 3.796 3.651 3.111", "Cu 5.074 1.471 3.125", "Cu 6.354 3.651 3.107", "Cu 0.006 5.871 3.123", "Cu 1.273 -0.734 3.110", "Cu 2.524 5.863 3.112", "Cu 3.805 -0.725 3.109", "Zn 5.060 -2.949 3.082", "Cu 6.354 -0.728 3.118", "Cu 0.010 1.460 3.105", "Cu 1.268 3.667 3.108", "Cu 0.002 -0.019 5.170", "Cu 1.290 2.212 5.169", "Cu 2.554 -0.006 5.165", "Cu 3.811 2.198 5.186", "Cu 5.081 0.010 5.189", "Cu 6.349 2.196 5.188", "Cu 0.014 4.419 5.188", "Cu 1.275 6.602 5.186", "Cu 2.544 4.405 5.185", "Cu 3.804 -2.198 5.191", "Cu 5.075 4.381 5.191", "Zn 6.372 -2.193 5.216", "Zn 1.292 0.723 7.228", "Cu 2.554 2.950 7.254", "Cu 3.828 0.733 7.255", "Cu 5.081 2.927 7.260", "Cu 6.354 0.734 7.260", "Cu -0.006 7.316 7.254", "Cu 1.277 5.139 7.260", "Cu 2.550 -1.479 7.256", "Cu 3.813 5.133 7.261", "Cu 5.079 -1.464 7.272", "Cu 6.338 -3.683 7.269", "Cu 0.015 2.957 7.273", "Cu 2.554 1.482 9.328", "Cu 3.814 3.672 9.331", "Cu 5.081 1.469 9.328", "Cu 6.341 3.653 9.335", "Cu -0.003 5.862 9.330", "Cu 1.263 -0.753 9.328", "Cu 2.539 5.866 9.331", "Cu 3.809 -0.734 9.322", "Cu 5.063 -2.930 9.337", "Cu 6.341 -0.718 9.334", "Zn -0.019 1.479 9.366", "Cu 1.282 3.683 9.337", "Cu -0.012 -0.009 11.421", "Cu 1.271 2.215 11.425", "Zn 2.537 0.000 11.410", "Cu 3.818 2.217 11.406", "Cu 5.080 0.003 11.392", "Cu 6.349 2.205 11.396", "Cu 0.003 4.395 11.398", "Cu 1.262 6.582 11.406", "Cu 2.541 4.398 11.403", "Cu 3.808 -2.209 11.403", "Cu 5.079 4.404 11.404", "Cu 6.335 -2.192 11.423"]}, "run_times": ["r²SCAN relaxation of the perfect crystal, in the DFT code (1 atoms): 12 s on 8 vCPUs (AMD EPYC).", "r²SCAN relaxation and single point of the perfect alloy, in the DFT code, 3 runs (72 atoms): 563 to 767 s each on 16 vCPUs (AMD EPYC).", "r²SCAN relaxation and single point of the alloy, slipped on one plane, in the DFT code, 18 runs (72 atoms): 460 to 727 s each on 16 vCPUs (AMD EPYC).", "PBEsol search for the perfect crystal's volume, in the DFT code (1 atoms): 4 s on 8 vCPUs (AMD EPYC).", "PBEsol single points on r²SCAN's structures, in the DFT code, 7 runs (72 atoms): 179 to 201 s each on 16 vCPUs (AMD EPYC).", "RPBE search for the perfect crystal's volume, in the DFT code (1 atoms): 6 s on 8 vCPUs (AMD EPYC).", "RPBE single points on r²SCAN's structures, in the DFT code, 7 runs (72 atoms): 149 to 188 s each on 16 vCPUs (AMD EPYC)."]}